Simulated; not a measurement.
{"series": "Ordered monolayers: R = ethyl; bare rutile TiO₂(110); 2.61 molecules per nm²", "what_changes": "the head", "about": "These values are gathered from the members' own records, and the series may have further members that aren't given here. A pair of members is compared in the methods that have both. The methods disagree on it if two put it in opposite orders, each by more than any stated margin, and it's otherwise too close to tell if one is within that margin. Signs are counted likewise. A percentage is null where the mean size is within the margin. Agreement between methods doesn't show that they're right.", "quantities": [{"quantity": "the energy of the equation, per molecule, in eV", "methods_and_checks": ["Plane-wave PAW DFT in VASP 6.6.1, at 0 K with no vibrations. rev-vdW-DF2 relaxed the structures, and r²SCAN+rVV10, optB88-vdW and BEEF-vdW are single points on those. These calculations missed our marks against measured monolayers, as their changes of work function are off by 69 to 87%, mostly too negative, and their energies are unchecked. A second, harder search of 55 random layers found a packing over 0.1 eV lower for 3 of them, by up to 0.3 eV (16%). It moved their changes of work function, which depend strongly on the packing, by about 0.14 eV (12%) on average, and by up to 1.6 eV."], "members": [{"member": "R–COOH → RCOO* + H*", "rev-vdW-DF2": -1.83, "r²SCAN+rVV10": -2.09, "optB88-vdW": -2.0, "BEEF-vdW": -1.35}, {"member": "R–PO(OH)₂ → RPO₃H* + H*", "rev-vdW-DF2": -2.66, "r²SCAN+rVV10": -2.96, "optB88-vdW": -2.86, "BEEF-vdW": -1.99}, {"member": "R–SH → RS* + H*", "note": "Protons moved as it relaxed. In each cell the molecules have given none to the face, where by the equation they give 1. The values are of the relaxed structure.", "rev-vdW-DF2": -1.05, "r²SCAN+rVV10": -1.13, "optB88-vdW": -1.19, "BEEF-vdW": -0.7}], "agreement": {"margin": 0.1, "all methods": {"on_each_member's_sign": {"agree": 3, "disagree": 0}, "on_each_pair's_order": {"agree": 3, "disagree": 0}}, "r²SCAN+rVV10 against rev-vdW-DF2": {"on_each_member's_sign": {"agree": 3, "disagree": 0}, "on_each_pair's_order": {"agree": 3, "disagree": 0}, "mean_difference": -0.213, "mean_absolute_difference_as_percent_of_the_mean_size": 11.6, "mean_absolute_difference_in_changes_between_members_as_percent_of_their_mean_size": 13.7}, "optB88-vdW against rev-vdW-DF2": {"on_each_member's_sign": {"agree": 3, "disagree": 0}, "on_each_pair's_order": {"agree": 3, "disagree": 0}, "mean_difference": -0.17, "mean_absolute_difference_as_percent_of_the_mean_size": 9.2, "mean_absolute_difference_in_changes_between_members_as_percent_of_their_mean_size": 3.7}, "BEEF-vdW against rev-vdW-DF2": {"on_each_member's_sign": {"agree": 3, "disagree": 0}, "on_each_pair's_order": {"agree": 3, "disagree": 0}, "mean_difference": 0.5, "mean_absolute_difference_as_percent_of_the_mean_size": 27.1, "mean_absolute_difference_in_changes_between_members_as_percent_of_their_mean_size": 19.9}}}, {"quantity": "the change of work function, in eV", "methods_and_checks": ["Plane-wave PAW DFT in VASP 6.6.1, at 0 K with no vibrations. rev-vdW-DF2 relaxed the structures, and r²SCAN+rVV10, optB88-vdW and BEEF-vdW are single points on those. These calculations missed our marks against measured monolayers, as their changes of work function are off by 69 to 87%, mostly too negative, and their energies are unchecked. A second, harder search of 55 random layers found a packing over 0.1 eV lower for 3 of them, by up to 0.3 eV (16%). It moved their changes of work function, which depend strongly on the packing, by about 0.14 eV (12%) on average, and by up to 1.6 eV."], "members": [{"member": "R–COOH → RCOO* + H*", "rev-vdW-DF2": -1.64, "r²SCAN+rVV10": -1.67, "optB88-vdW": -1.63, "BEEF-vdW": -1.53}, {"member": "R–PO(OH)₂ → RPO₃H* + H*", "rev-vdW-DF2": -1.46, "r²SCAN+rVV10": -1.47, "optB88-vdW": -1.46, "BEEF-vdW": -1.37}, {"member": "R–SH → RS* + H*", "note": "Protons moved as it relaxed. In each cell the molecules have given none to the face, where by the equation they give 1. The values are of the relaxed structure.", "rev-vdW-DF2": -1.45, "r²SCAN+rVV10": -1.48, "optB88-vdW": -1.45, "BEEF-vdW": -1.41}], "agreement": {"margin": 0.3, "all methods": {"on_each_member's_sign": {"agree": 3, "disagree": 0}, "on_each_pair's_order": {"agree": 0, "disagree": 0, "too_close_to_tell": 3}}, "r²SCAN+rVV10 against rev-vdW-DF2": {"on_each_member's_sign": {"agree": 3, "disagree": 0}, "on_each_pair's_order": {"agree": 0, "disagree": 0, "too_close_to_tell": 3}, "mean_difference": -0.0233, "mean_absolute_difference_as_percent_of_the_mean_size": 1.5, "mean_absolute_difference_in_changes_between_members_as_percent_of_their_mean_size": null}, "optB88-vdW against rev-vdW-DF2": {"on_each_member's_sign": {"agree": 3, "disagree": 0}, "on_each_pair's_order": {"agree": 0, "disagree": 0, "too_close_to_tell": 3}, "mean_difference": 0.00333, "mean_absolute_difference_as_percent_of_the_mean_size": 0.2, "mean_absolute_difference_in_changes_between_members_as_percent_of_their_mean_size": null}, "BEEF-vdW against rev-vdW-DF2": {"on_each_member's_sign": {"agree": 3, "disagree": 0}, "on_each_pair's_order": {"agree": 0, "disagree": 0, "too_close_to_tell": 3}, "mean_difference": 0.08, "mean_absolute_difference_as_percent_of_the_mean_size": 5.3, "mean_absolute_difference_in_changes_between_members_as_percent_of_their_mean_size": null}}}]}